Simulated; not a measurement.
{"material": "amorphous Ge₃₉S₃₆.₆Se₂₄.₄", "family": "chalcogenide glasses", "design": {"Ge": 39, "As": 0, "Sb": 0, "Si": 0, "Ga": 0, "chalcogens": {"S": 60, "Se": 40}}, "nominal_atomic_percent": {"Ge": 39, "S": 36.6, "Se": 24.4}, "method": "One small cell of this glass, which a learned potential quenched from the melt. r²SCAN-D3 in the DFT code relaxed the atoms without spin, in a cell whose volume the potential had set, and HSE06 was run on the result. A gap lies between a cell's highest filled and lowest empty levels at Γ. The gap without tail states leaves about four orbitals per hundred atoms out of each band. The formation energy is from the elements' crystals, with no correction. The quench is many orders of magnitude faster than any real melt's, and the glass has no hydrogen or pores, so a deposited film may be denser or lighter. This composition may crystallise or unmix when it is really melted. In tests r²SCAN-D3 lowered the potential's resting cells by 20 to 75 meV/atom, so the potential's structures are approximate.", "check_against_measurements": "None of these values has been checked against measurements.", "atoms_in_the_cell": {"Ge": 32, "S": 30, "Se": 20}, "shows_crystalline_order": false, "formation_energy_ev_per_atom": -0.228, "r2scan_gap_ev": 0.9, "r2scan_gap_without_tail_states_ev": 1.895, "hse06_gap_ev": 1.352, "hse06_gap_without_tail_states_ev": 2.432, "relaxation": {"converged": true, "steps": 10, "energy_change_ev": -1.537, "largest_force_left_ev_per_angstrom": 0.051}, "structure_from_the_learned_potential": {"cubic_cell_side_angstrom": 13.127, "positions_angstrom": {"Ge": [[1.848, 8.805, 8.451], [11.673, 0.891, 13.024], [6.791, 4.251, 9.482], [0.862, 3.019, 12.197], [4.533, 2.951, 11.443], [12.45, 7.959, 11.105], [8.17, 2.473, 0.179], [3.149, 11.907, 4.139], [10.686, 11.095, 7.461], [7.587, 2.742, 4.185], [5.271, 3.748, 4.477], [10.719, 4.229, 3.703], [6.468, 9.019, 12.657], [5.844, 1.86, 1.216], [7.939, 11.877, 1.162], [12.357, 1.088, 9.676], [0.608, 2.696, 3.14], [1.248, 11.575, 7.449], [0.65, 6.284, 3.899], [2.573, 2.026, 8.319], [7.538, 6.098, 2.391], [8.303, 6.214, 5.759], [3.595, 9.265, 1.874], [8.888, 7.569, 10.405], [1.627, 4.496, 6.151], [7.167, 11.653, 7.133], [9.997, 3.777, 10.302], [1.153, 12.318, 1.59], [8.8, 11.16, 4.357], [7.579, 0.223, 4.219], [0.613, 7.803, 0.82], [5.468, 9.046, 9.331]], "S": [[6.226, 4.366, 11.792], [2.798, 4.263, 11.838], [6.045, 0.007, 5.868], [4.608, 1.071, 12.637], [6.175, 12.786, 2.389], [8.018, 7.367, 12.449], [11.722, 1.985, 3.6], [10.832, 0.147, 10.948], [4.685, 8.578, 11.377], [11.909, 3.237, 9.246], [2.045, 4.313, 8.305], [9.823, 5.816, 9.369], [3.947, 8.168, 7.903], [5.835, 8.928, 1.68], [3.414, 9.569, 4.068], [0.59, 9.35, 12.326], [9.018, 12.707, 7.747], [12.357, 11.899, 0.615], [7.377, 8.005, 8.798], [10.576, 9.08, 10.517], [0.676, 4.755, 2.243], [8.488, 3.732, 2.305], [6.282, 5.928, 4.458], [3.066, 12.359, 6.504], [8.328, 2.495, 9.646], [7.563, 9.899, 5.79], [0.774, 9.556, 6.601], [0.864, 11.959, 3.744], [8.885, 10.22, 2.305], [2.76, 7.279, 1.168]], "Se": [[9.463, 6.949, 3.702], [11.037, 11.197, 5.002], [12.256, 6.287, 12.778], [5.794, 11.376, 9.066], [1.81, 10.854, 9.655], [12.509, 5.345, 5.726], [4.961, 2.264, 9.192], [4.672, 3.76, 2.114], [12.927, 8.307, 2.996], [9.453, 0.627, 1.301], [0.57, 7.001, 9.326], [10.163, 3.864, 12.634], [1.711, 1.563, 1.312], [3.044, 11.204, 0.593], [2.035, 2.418, 5.042], [9.17, 3.708, 5.722], [1.437, 1.052, 10.664], [7.294, 11.202, 12.136], [2.733, 6.305, 5.055], [12.497, 13.122, 7.476]]}}, "structure_relaxed_by_dft": {"cubic_cell_side_angstrom": 13.127, "positions_angstrom": {"Ge": [[1.9, 8.914, 8.531], [11.728, 0.653, 12.899], [6.548, 4.045, 9.448], [0.78, 3.024, 12.227], [4.502, 2.885, 11.604], [12.355, 8.011, 11.032], [8.008, 2.639, 0.425], [3.375, 12.035, 4.158], [10.847, 11.081, 7.422], [7.751, 2.752, 4.298], [5.452, 3.514, 4.947], [10.885, 4.3, 3.781], [6.43, 9.095, 12.598], [5.824, 1.699, 1.3], [8.046, 11.887, 1.08], [12.326, 0.933, 9.637], [0.556, 2.706, 3.114], [1.426, 11.622, 7.46], [0.64, 6.368, 3.762], [2.525, 2.159, 8.191], [7.323, 6.194, 2.595], [8.376, 6.188, 5.859], [3.491, 9.399, 1.846], [8.793, 7.482, 10.423], [1.684, 4.611, 6.013], [7.22, 11.67, 7.019], [9.778, 3.614, 10.24], [0.997, 12.382, 1.806], [8.922, 11.07, 4.346], [7.807, 0.236, 4.296], [0.557, 7.922, 0.647], [5.485, 9.055, 9.244]], "S": [[6.296, 4.147, 11.92], [2.8, 4.185, 12.012], [6.185, 0.176, 5.851], [4.645, 0.948, 12.716], [6.332, 12.813, 2.36], [7.904, 7.365, 12.472], [11.661, 2.055, 3.596], [11.012, 12.811, 10.847], [4.666, 8.768, 11.29], [11.794, 3.106, 9.336], [2.392, 4.485, 8.085], [9.886, 5.746, 9.475], [3.948, 8.188, 7.86], [5.737, 9.092, 1.583], [3.402, 9.594, 4.003], [0.273, 9.541, 12.274], [9.13, 12.724, 7.353], [12.119, 11.906, 1.097], [7.303, 7.821, 8.756], [10.442, 9.003, 10.347], [0.554, 4.761, 2.171], [8.462, 3.828, 2.381], [6.26, 5.721, 4.725], [3.238, 12.357, 6.513], [8.18, 2.355, 9.474], [7.488, 9.909, 5.666], [0.803, 9.62, 6.69], [1.037, 12.261, 3.96], [8.903, 10.236, 2.245], [2.729, 7.467, 0.943]], "Se": [[9.252, 7.146, 3.772], [11.129, 10.828, 4.942], [12.33, 6.287, 12.668], [5.895, 11.374, 8.974], [1.892, 10.975, 9.713], [12.56, 5.548, 5.673], [4.806, 2.044, 9.372], [4.654, 3.244, 2.557], [12.827, 8.329, 2.841], [9.468, 0.674, 1.05], [0.764, 7.07, 9.466], [9.866, 3.85, 12.59], [1.671, 1.577, 1.288], [2.839, 11.344, 0.635], [1.941, 2.445, 5.054], [9.37, 3.662, 5.776], [1.413, 1.175, 10.548], [7.437, 11.219, 12.054], [2.752, 6.379, 4.821], [12.603, 0.045, 7.379]]}}, "run_times": ["a learned potential's quench at 0.5 K/ps in LAMMPS, 4 melts to a run, 4 runs (401 to 402 atoms): 4,900 to 5,029 s each on 4 vCPUs (Intel Xeon).", "a learned potential's quench of 6 small cells in LAMMPS (79 atoms): 337 s on 4 vCPUs (AMD EPYC).", "r²SCAN-D3 relaxation, 6 runs (79 to 82 atoms): 38 to 226 s each on 16 vCPUs (AMD EPYC, Intel Xeon).", "r²SCAN-D3 single point, 6 runs (79 to 82 atoms): 7 to 21 s each on 16 vCPUs (AMD EPYC).", "HSE06 single point, 6 runs (79 to 82 atoms): 22 to 35 s each on 16 vCPUs (AMD EPYC)."]}